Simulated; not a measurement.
{"film": "amorphous In–Ga oxide (In:Ga = 1:2)", "defect": "an oxygen vacancy", "series": "Oxygen vacancies in amorphous In–Ga oxide (In:Ga = 1:2), from site to site", "method": "Plane-wave PAW DFT in our DFT code, at the one k-point (¼, ¼, ¼) and at the film's own fixed lattice. r²SCAN found the structures, with the middle of a smooth cutoff at 330 eV in the searches and then at 540 eV. HSE06, DD-PBE0 and HISS are single points at those structures, at 510 eV. DD-PBE0 has 1/ε∞ = 0.284 of exact exchange, by the film's calculated ε∞, and HISS is a double range-separated hybrid. An even number of electrons was relaxed without spin, and then tested for a lower magnetic state in r²SCAN, but in the hybrids only at saddles with a narrow gap. \"HSE06, relaxed\" is no single point, but has each structure converged again in HSE06. At each charge DFT relaxed starting structures about the site, and for a full shell that stayed there a learned potential proposed more. The lowest form at the site was taken, which needn't be the lowest in the cell. Where hops were searched, it then settled, step by step, into any lower minimum that it reaches with its electrons kept, either over less than 0.2 eV or, if that minimum is no hop away, by a way no higher than its lowest hop. Values are for the settled form unless they say otherwise. A vacancy lies at that O site of the perfect film which is left over when all O are matched to those by the least movement, so it can move while trapped electrons stay on some of the same metals. An ionised one often settles at another site, and its main level then includes that move. Annealing, which wasn't done, would let an ionised one find lower sites and the glass close up further about it, and so raise its levels. A hop moves an O or H by over 1.5 Å to another site, or changes what an H is bonded to. It keeps any trapped electrons at every minimum and saddle on its way, and in r²SCAN has a barrier back of at least 0.15 eV. Its barrier is r²SCAN's highest saddle over the start, with no zero-point energy or correction for images. Where it has several, those within 0.1 eV of that one were tested too, and some lower ones, as where its prefactor is large. Its rate adds the waiting time over any of them that lengthens the wait by a quarter or more in some method. An untested one may still be the slowest. A rate is along that one way, and counts no time in any minimum but the start. A hop's end may fall further. A single hop may be undone, so these aren't the activation energies of diffusion. Climbing-image nudged elastic bands (NEBs) ran towards the likeliest neighbouring minima. A saddle was sought at each hump, and any that converged was relaxed down both sides, until saddles, or NEBs with no hump, joined the two ends, or a few rounds had run. The lowest hops found are given, with each sort of end in turn. Rates are from harmonic transition-state theory with quantum modes and no thermal expansion, times Skodje and Truhlar's tunnelling factor for a parabolic barrier. A prefactor is one saddle's rate divided by exp(−barrier/kT), so it includes the zero-point energy, which the barrier leaves out. Every method's rate has r²SCAN's prefactor, in which any other mode within 15 cm⁻¹ of zero counts as 15. The modes are the whole cell's, at the lower cutoff. Structures and charges are r²SCAN's. In, Ga and Zn count as bonded to O within 2.65, 2.35 and 2.5 Å, and to H within 2.45, 2.2 and 2.25. A bond to O is broken or made if it passes that by 0.15 Å on both sides. Coordinates are in Å from the O, the vacant site, the H or the middle of two H.", "film's_making": "The film is modelled by 8 cubic, periodic and stoichiometric cells of 180 atoms, with no surface and no hydrogen of their own. A learned potential cooled each from a melt, at 10 K/ps from 1,900 to 700 K, at no pressure. r²SCAN relaxed the cells to zero pressure, though a cube keeps a shear stress of about 1 GPa, and aged them: it put a vacancy (neutral, and +2) or a proton at each O, or a hydride beside each metal atom, relaxed, undid that and relaxed again, and kept any form that was over 0.04 eV lower with no O–O or metal–metal bond. A wider search can still find lower ones. A sputtered or ALD film isn't made so, and its structure may differ.", "known_errors": "At 34 sites r²SCAN's search was repeated with twice the effort and another seed. Of their 50 lowest barriers, 37 stayed within 0.05 eV. The rest moved by a median of 24%, and three several-fold, mostly as the defect began in another form. At the full cutoff and with opposite finite differences, 12 hops' r²SCAN prefactors moved by 0.08 of a decade (root mean square; 20%), but the harmonic approximation itself wasn't tested. Converged again in cells eight times as large, in r²SCAN at the lower cutoff, 61 barriers moved by 0.10 eV (root mean square; 12% of their mean), and most where the defect rearranges the film widely. Nine more had saddles whose filled level lay over r²SCAN's conduction edge or within 0.3 eV of it, and at least four of those ionised. Even with their electrons kept at the defect, the nine fell by 25% on average (17% in HSE06 at those structures), and two by over 75%. At the same structures, 31 r²SCAN barriers differed in VASP by 0.05 eV (root mean square; 6%). Against the RPA at the same structures, 36 barriers of defects with H were on average 12% lower in r²SCAN, and 7 to 8% in HSE06 and DD-PBE0, while HISS's scattered by 12%. For 24 of bare vacancies, the root mean square difference was 5% in HSE06 and DD-PBE0, 10% in r²SCAN and 14% in HISS. ", "lab_check": "We found no measured barrier or rate that is known to be this defect's, so these values are unchecked. Models of films' anneals and transistors' drift that were built on like calculations have missed their tests against measurements.", "cell": {"atoms": "In24 Ga48 O108", "side_Å": 13.04, "film's_density_g/cm³": 5.82}, "site": "cell 5, site 73 (In2Ga), an O that was chosen at random, apart from its cell's others", "charges": [{"charge": "+2", "start": {"vacant_O_site_in_the_perfect_film,_which_isn't_the_chosen_one": {"its_metals_(and_how_many_O_each_has)": "Ga at 1.89 Å (4 O), Ga at 1.92 Å (5 O), Ga at 1.94 Å (5 O)", "Bader_charge_e": -1.32, "electron's_potential_energy_over_the_mean_at_O_eV": -0.16}}, "search": "27 relaxations at neighbouring places, 77 NEBs and 82 saddles", "hops": [{"hop": "the vacancy moves", "saddles_on_the_way": 3, "film's_change": {"furthest_move": "O by 2.23 Å", "move_over_0.5_Å": "5 O and 5 Ga", "bonds_broken": "5 Ga–O", "bonds_made": "1 In–O and 4 Ga–O"}, "saddle": {"its_unstable_mode_moves_most": "O", "moving_O's_metals": "Ga at 1.76 Å (4 O), Ga at 1.84 Å (4 O)", "atoms_within_3.5_Å_of_the_moving_O_xyz": "O 0.00 0.00 0.00; Ga 1.24 -0.51 -1.14; Ga -0.71 0.35 1.66; O -2.20 1.06 0.61; Ga -2.24 0.64 -1.23; O -0.86 1.59 -2.15; O 2.46 0.95 -1.01; O -0.94 -1.40 2.36; Ga 1.82 2.30 0.11; O 0.79 -0.84 -2.93; O -0.34 2.08 2.36; O 2.67 -1.58 -0.78; Ga -1.55 -2.72 1.23; O 1.94 -1.97 1.95; O 1.02 0.08 3.25; O -0.12 -3.41 0.27", "imaginary_wavenumber_cm⁻¹": 124}, "end": {"metals_about_the_emptied_site": "Ga3"}, "end_over_the_start_eV": {"r²SCAN": 0.08, "HSE06": 0.04, "DD-PBE0": 0.01, "HISS": -0.1, "HSE06, relaxed": 0.07}, "barrier_eV": {"r²SCAN": 0.61, "HSE06": 0.58, "DD-PBE0": 0.54, "HISS": 0.44, "HSE06, relaxed": 0.59}, "barrier's_range_across_methods": {"eV": 0.17, "percent_of_their_mean": 30}, "zero-point_change_eV": 0.02, "other_saddles_that_slow_it": [{"over_r²SCAN's_highest_eV": {"r²SCAN": -0.21, "HSE06": -0.07, "DD-PBE0": -0.01, "HISS": 0.21}, "imaginary_wavenumber_cm⁻¹": 52, "zero-point_change_eV": -0.05, "prefactor_THz": {"100 °C": 11.0, "250 °C": 9.2, "400 °C": 8.6}}], "rates": {"100 °C": {"prefactor_THz": 0.24, "log10_of_the_rate_per_second": {"r²SCAN": 3.2, "HSE06": 3.6, "DD-PBE0": 4.0, "HISS": 4.2, "HSE06, relaxed": 3.4}, "range_in_decades": 1.0}, "250 °C": {"prefactor_THz": 0.28, "log10_of_the_rate_per_second": {"r²SCAN": 5.6, "HSE06": 5.9, "DD-PBE0": 6.2, "HISS": 6.6, "HSE06, relaxed": 5.7}, "range_in_decades": 1.0}, "400 °C": {"prefactor_THz": 0.3, "log10_of_the_rate_per_second": {"r²SCAN": 6.9, "HSE06": 7.2, "DD-PBE0": 7.4, "HISS": 7.8, "HSE06, relaxed": 7.0}, "range_in_decades": 0.9}}, "notes": ["Its rates count the other saddle given too, while the barrier and the prefactor beside them are those of r²SCAN's highest alone. A height over it is from single points at both saddles, as the search left them, with spin tested only at a narrow gap. Relaxed HSE06 takes HSE06's."]}, {"hop": "the vacancy moves", "saddles_on_the_way": 3, "film's_change": {"furthest_move": "O by 2.23 Å", "move_over_0.5_Å": "5 O and 2 Ga", "bonds_broken": "3 In–O and 4 Ga–O", "bonds_made": "3 In–O and 4 Ga–O"}, "saddle": {"its_unstable_mode_moves_most": "O", "moving_O's_metals": "Ga at 1.89 Å (5 O), In at 2.07 Å (5 O), In at 2.22 Å (6 O)", "atoms_within_3.5_Å_of_the_moving_O_xyz": "O 0.00 0.00 0.00; Ga 0.27 0.40 1.83; In -0.35 -1.83 -0.90; In 0.67 1.94 -0.85; O 0.68 2.23 1.27; O -1.53 0.83 2.16; O -1.88 1.42 -1.51; In -2.72 0.71 0.32; O -0.07 -1.41 2.48; O 2.57 1.04 -0.68; O 1.66 -1.86 -1.59; Ga 2.82 -0.73 -0.67; O -0.60 -1.02 -2.98; O -1.37 -2.96 0.56; Ga -1.73 0.42 -3.01", "imaginary_wavenumber_cm⁻¹": 71}, "end": {"metals_about_the_emptied_site": "InGa2"}, "end_over_the_start_eV": {"r²SCAN": 0.37, "HSE06": 0.4, "DD-PBE0": 0.4, "HISS": 0.44, "HSE06, relaxed": 0.42}, "barrier_eV": {"r²SCAN": 0.61, "HSE06": 0.72, "DD-PBE0": 0.75, "HISS": 0.84, "HSE06, relaxed": 0.75}, "barrier's_range_across_methods": {"eV": 0.22, "percent_of_their_mean": 30}, "zero-point_change_eV": -0.05, "rates": {"100 °C": {"prefactor_THz": 9.4, "log10_of_the_rate_per_second": {"r²SCAN": 4.7, "HSE06": 3.2, "DD-PBE0": 2.9, "HISS": 1.7, "HSE06, relaxed": 2.8}, "range_in_decades": 3.0}, "250 °C": {"prefactor_THz": 7.7, "log10_of_the_rate_per_second": {"r²SCAN": 7.0, "HSE06": 5.9, "DD-PBE0": 5.7, "HISS": 4.8, "HSE06, relaxed": 5.6}, "range_in_decades": 2.1}, "400 °C": {"prefactor_THz": 7.1, "log10_of_the_rate_per_second": {"r²SCAN": 8.3, "HSE06": 7.4, "DD-PBE0": 7.2, "HISS": 6.6, "HSE06, relaxed": 7.2}, "range_in_decades": 1.7}}}, {"hop": "the vacancy moves", "saddles_on_the_way": 3, "film's_change": {"furthest_move": "O by 1.67 Å", "move_over_0.5_Å": "4 O and 1 Ga", "bonds_broken": "4 Ga–O", "bonds_made": "1 In–O and 3 Ga–O"}, "saddle": {"its_unstable_mode_moves_most": "O", "moving_O's_metals": "Ga at 1.82 Å (4 O), Ga at 1.83 Å (5 O)", "atoms_within_3.5_Å_of_the_moving_O_xyz": "O 0.00 0.00 0.00; Ga -1.41 -0.08 1.15; Ga 1.72 0.48 -0.42; O 0.87 0.69 -2.29; Ga -0.38 1.95 -1.81; Ga 1.05 -2.52 -0.43; O -0.49 -0.29 2.81; O -2.54 1.33 0.61; O 2.39 0.79 1.52; O -2.08 -1.80 1.04; O 2.81 -1.10 -0.46; O 1.32 -2.41 1.44; O 0.71 -2.22 -2.34; In 0.95 1.21 2.94; O -2.11 1.48 -2.10; Ga 0.17 -0.68 -3.30; O 2.61 2.08 -0.79", "imaginary_wavenumber_cm⁻¹": 139}, "end": {"metals_about_the_emptied_site": "Ga3"}, "end_over_the_start_eV": {"r²SCAN": -0.02, "HSE06": -0.01, "DD-PBE0": -0.01, "HISS": 0.0, "HSE06, relaxed": 0.02}, "barrier_eV": {"r²SCAN": 0.67, "HSE06": 0.86, "DD-PBE0": 0.92, "HISS": 1.13, "HSE06, relaxed": 0.9}, "barrier's_range_across_methods": {"eV": 0.47, "percent_of_their_mean": 52}, "zero-point_change_eV": -0.09, "rates": {"100 °C": {"prefactor_THz": 28.0, "log10_of_the_rate_per_second": {"r²SCAN": 4.5, "HSE06": 1.8, "DD-PBE0": 1.0, "HISS": -1.8, "HSE06, relaxed": 1.4}, "range_in_decades": 6.3}, "250 °C": {"prefactor_THz": 19.0, "log10_of_the_rate_per_second": {"r²SCAN": 6.9, "HSE06": 4.9, "DD-PBE0": 4.4, "HISS": 2.4, "HSE06, relaxed": 4.7}, "range_in_decades": 4.5}, "400 °C": {"prefactor_THz": 16.0, "log10_of_the_rate_per_second": {"r²SCAN": 8.2, "HSE06": 6.7, "DD-PBE0": 6.3, "HISS": 4.7, "HSE06, relaxed": 6.5}, "range_in_decades": 3.5}}}]}, {"charge": "0", "start": {"vacant_O_site_in_the_perfect_film": {"its_metals_(and_how_many_O_each_has)": "Ga at 1.83 Å (4 O), In at 2.06 Å (5 O), In at 2.15 Å (5 O)", "Bader_charge_e": -1.29, "electron's_potential_energy_over_the_mean_at_O_eV": -0.22}, "trapped_electrons": {"of_the_highest_filled_level": "Ga with 3 O has 23% (and gains 0.70 e), In with 5 O has 14% (and gains 0.44 e)", "closest_of_those_metals": "Ga–In at 2.64 Å, against 3.39 in the perfect film"}}, "search": "14 relaxations at neighbouring places, 21 NEBs and 24 saddles", "ionising": "It can give electrons to the conduction band. In r²SCAN the lowest such way found has its top 0.47 eV over the start. That is only an upper bound, and has no rate, since the band lies well over its true edge at this k-point. That way is lower than any hop that was found at this charge, so in r²SCAN it would probably ionise first.", "hops": [{"hop": "the vacancy moves", "saddles_on_the_way": 2, "at_the_highest": "a rearrangement on the way", "film's_change": {"furthest_move": "O by 2.35 Å", "move_over_0.5_Å": "10 O, 2 In and 2 Ga", "bonds_broken": "4 In–O and 3 Ga–O", "bonds_made": "4 In–O and 3 Ga–O"}, "saddle": {"its_unstable_mode_moves_most": "O", "moving_O's_metals": "Ga at 2.04 Å (5 O), Ga at 2.21 Å (4 O), In at 2.22 Å (4 O), In at 2.44 Å (5 O)", "atoms_within_3.5_Å_of_the_moving_O_xyz": "O 0.00 0.00 0.00; Ga -1.51 0.84 -1.08; Ga 0.25 -1.42 -1.67; In -0.31 -1.78 1.28; In 0.43 2.10 1.17; O -0.26 2.19 -1.48; O -2.53 -0.68 -0.65; O -1.04 -0.31 -2.63; O 2.12 2.09 -0.03; Ga 1.48 1.74 -2.00; In 3.25 0.19 0.10; O 2.64 0.27 -1.97; O -2.09 -1.20 2.27; O 0.81 -1.24 3.11; O -1.08 -2.82 -1.77", "imaginary_wavenumber_cm⁻¹": 167}, "end": {"trapped_electrons": {"of_the_highest_filled_level": "In with 4 O has 17% (and gains 0.58 e), In with 4 O has 16% (and gains 0.47 e)", "closest_of_those_metals": "In–In at 2.90 Å, against 3.57 in the perfect film"}, "metals_about_the_emptied_site": "In2Ga"}, "end_over_the_start_eV": {"r²SCAN": 0.79, "HSE06": 0.69, "DD-PBE0": 0.67, "HISS": 0.57, "HSE06, relaxed": 0.7}, "barrier_eV": {"r²SCAN": 1.06, "HSE06": 1.04, "DD-PBE0": 1.05, "HISS": 1.1, "HSE06, relaxed": 1.05}, "barrier's_range_across_methods": {"eV": 0.06, "percent_of_their_mean": 6}, "zero-point_change_eV": 0.01, "other_saddles_that_slow_it": [{"over_r²SCAN's_highest_eV": {"r²SCAN": -0.1, "HSE06": -0.16, "DD-PBE0": -0.18, "HISS": -0.26}, "imaginary_wavenumber_cm⁻¹": 62, "zero-point_change_eV": 0.04, "prefactor_THz": {"100 °C": 0.79, "250 °C": 1.0, "400 °C": 1.2}}], "rates": {"100 °C": {"prefactor_THz": 1.9, "log10_of_the_rate_per_second": {"r²SCAN": -2.1, "HSE06": -1.8, "DD-PBE0": -2.0, "HISS": -2.6, "HSE06, relaxed": -1.9}, "range_in_decades": 0.8}, "250 °C": {"prefactor_THz": 2.2, "log10_of_the_rate_per_second": {"r²SCAN": 2.0, "HSE06": 2.3, "DD-PBE0": 2.2, "HISS": 1.7, "HSE06, relaxed": 2.2}, "range_in_decades": 0.6}, "400 °C": {"prefactor_THz": 2.4, "log10_of_the_rate_per_second": {"r²SCAN": 4.3, "HSE06": 4.5, "DD-PBE0": 4.4, "HISS": 4.1, "HSE06, relaxed": 4.5}, "range_in_decades": 0.4}}, "notes": ["Its rates count the other saddle given too, while the barrier and the prefactor beside them are those of r²SCAN's highest alone. A height over it is from single points at both saddles, as the search left them, with spin tested only at a narrow gap. Relaxed HSE06 takes HSE06's."]}]}], "note_on_the_runs": "A run of rough relaxations has up to four, with the time of all and the steps of the longest.", "run_times": ["rough r²SCAN relaxations of a search, in our DFT code, 16 runs (179 atoms): 195 to 2,643 s each on 4 vCPUs (AMD EPYC, Intel Xeon).", "rough r²SCAN bands, with their saddles and descents, in our DFT code, 28 runs (179 atoms): 136 to 2,905 s each on 8 vCPUs (AMD EPYC, Intel Xeon).", "rough r²SCAN bands, with their saddles and descents, in our DFT code, 68 runs (179 atoms): 244 to 6,575 s each on 4 vCPUs (AMD EPYC, Intel Xeon).", "rough r²SCAN bands, with their saddles and descents, in our DFT code, 2 runs (179 atoms): 44 to 45 s each on one H100.", "r²SCAN saddle search and single point, in our DFT code, 5 runs (179 atoms): 258 to 487 s each on 8 vCPUs (AMD EPYC, Intel Xeon).", "single points in HSE06, DD-PBE0, HISS, with the search for lower states, in our DFT code, 8 runs (179 atoms): 39 to 52 s each on one H100.", "HSE06 saddle search and single point, in our DFT code, 4 runs (179 atoms): 29 to 38 s each on one H100.", "r²SCAN relaxation and single point, in our DFT code, 4 runs (179 atoms): 319 to 374 s each on 8 vCPUs (Intel Xeon).", "HSE06 relaxation and single point, in our DFT code, 4 runs (179 atoms): 22 to 27 s each on one H100.", "the whole cell's rough r²SCAN force constants, by finite differences, in our DFT code, 8 runs (179 atoms): 184 to 255 s each on one H100.", "single points in r²SCAN, HSE06, DD-PBE0, HISS, with the search for lower states, in our DFT code, 4 runs (179 atoms): 41 to 51 s each on one H100."]}